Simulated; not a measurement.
{"property": "segregation of a dopant, solute or vacancy to a planar fault", "host": "GaN", "host_structure": "wurtzite", "fault": "I2 stacking fault on (0 0 0 1)", "guest": "B on a site of Ga, neutral", "series": ["Guests on sites of Ga at the I2 stacking fault on (0 0 0 1) in wurtzite GaN"], "definition": "A segregation energy is that of the cell with the guest at a site, less that with it at the reference, 12.6 Å from the fault's middle. A negative one means that the fault binds the guest. The record is for this charge alone, which needn't be the stable one.", "method": "r²SCAN, with plane waves and PAW, in a fixed periodic cell of 240 sites, in which the faults lie 26 Å apart and the guest 11.0 Å from its images. The learned potential PET-MAD, which knows no charge, relaxed 24 starts, with the guest or its neighbours pushed off each site. r²SCAN relaxed every atom, from each ideal site, shaken and without symmetry. The plane waves faded out smoothly about a cutoff of 510 eV, with Gaussian smearing of 0.01 eV, and energies are taken to zero width. The k-mesh was 2×2×1, shifted off Γ. The DFT code's search for lower electronic states ran on each final structure, and included magnetic ones. HSE06 and PBEsol repeated the main sites as single points on r²SCAN's structures, at 480 and 480 eV. The structures were scaled by 1.000 for PBEsol, which brings the pure host to that functional's own volume. There is no spin–orbit coupling, and no vibration or temperature. Neighbours are listed out to 2.37 Å, or to 1.22 times the nearest one's distance if that is more.", "known_errors": "No segregation energy has been checked against a measurement. Wider or longer cells moved ten guests' energies by 0.003 eV (3%) on average, and at most by 0.019. A search with about three times the starts, and harder shakes, changed one of 32 cases drawn at random by over 0.01 eV: an interstitial H, by 0.08. None of those guests had a lone pair.", "segregation_energy_on_the_site_nearest_the_fault's_middle_eV": {"r2SCAN": -0.008, "HSE06": 0.004, "PBEsol": -0.01}, "agreement": "Every method is within 0.01 of zero.", "lowest_site_near_the_fault": {"height_ang": -2.28, "segregation_energy_eV": {"r2SCAN": -0.018, "HSE06": -0.01, "PBEsol": -0.021}}, "sites": [{"height_ang": 0.32, "segregation_energy_eV": {"r2SCAN": -0.008, "HSE06": 0.004, "PBEsol": -0.01}, "r2SCAN": {"without_the_guest": {"stacking": "cubic", "neighbours_ang": "3 N at 1.947, 1 N at 1.954", "bader_charge_e": 1.66}, "neighbours_ang": "4 N at 1.668", "move_off_the_site_ang": 0.01, "bader_charge_e": 2.19, "gap_on_a_mesh_that_misses_the_band_edges_eV": 2.99}}, {"height_ang": -2.28, "segregation_energy_eV": {"r2SCAN": -0.018, "HSE06": -0.01, "PBEsol": -0.021}, "r2SCAN": {"without_the_guest": {"stacking": "cubic", "neighbours_ang": "3 N at 1.946, 1 N at 1.954", "bader_charge_e": 1.66}, "neighbours_ang": "4 N at 1.667", "move_off_the_site_ang": 0.0, "bader_charge_e": 2.19, "gap_on_a_mesh_that_misses_the_band_edges_eV": 3.0}}, {"height_ang": 2.92, "segregation_energy_eV": {"r2SCAN": 0.001}, "r2SCAN": {"without_the_guest": {"stacking": "hexagonal", "neighbours_ang": "3 N at 1.947, 1 N at 1.952", "bader_charge_e": 1.66}, "neighbours_ang": "4 N at 1.669", "move_off_the_site_ang": 0.01, "bader_charge_e": 2.18, "gap_on_a_mesh_that_misses_the_band_edges_eV": 2.98}}, {"height_ang": -4.87, "segregation_energy_eV": {"r2SCAN": -0.008}, "r2SCAN": {"without_the_guest": {"stacking": "hexagonal", "neighbours_ang": "3 N at 1.947, 1 N at 1.952", "bader_charge_e": 1.67}, "neighbours_ang": "4 N at 1.668", "move_off_the_site_ang": 0.01, "bader_charge_e": 2.19, "gap_on_a_mesh_that_misses_the_band_edges_eV": 3.0}}, {"height_ang": 10.69, "segregation_energy_eV": {"r2SCAN": 0.0}, "r2SCAN": {"without_the_guest": {"stacking": "hexagonal", "neighbours_ang": "3 N at 1.946, 1 N at 1.952", "bader_charge_e": 1.67}, "neighbours_ang": "4 N at 1.668", "move_off_the_site_ang": 0.01, "bader_charge_e": 2.19, "gap_on_a_mesh_that_misses_the_band_edges_eV": 2.96}}, {"height_ang": -12.64, "role": "the reference", "stands_at_eV": 0.0, "r2SCAN": {"without_the_guest": {"stacking": "hexagonal", "neighbours_ang": "3 N at 1.946, 1 N at 1.952", "bader_charge_e": 1.67}, "neighbours_ang": "4 N at 1.668", "move_off_the_site_ang": 0.01, "bader_charge_e": 2.19, "gap_on_a_mesh_that_misses_the_band_edges_eV": 2.96}}], "change_in_the_fault's_energy_for_each_percent_of_those_sites_mJ_per_m2": {"about": "It's an estimate for dilute guests spread at random, with no segregation. One part sums the energies on the 4 atomic planes of Ga nearest the fault, and is uncertain by about 0.4, from the reference alone. The other is from the fault's own stress, as each per cent changes the lattice by −0.191%, taken as alike along all axes.", "r2SCAN": -1.3, "its_parts": {"from_the_sites": -0.6, "from_the_lattice": -0.7}}, "relaxation_volume_at_the_reference_from_the_cell's_pressure_r2SCAN_ang3": -13.1, "clean_fault_r2SCAN": {"energy_mJ_per_m2": 52.3, "expansion_along_the_normal_ang": 0.009, "volume_for_each_site_ang3": 11.38}, "perfect_crystal_r2SCAN": {"space_group": "P6_3mc (186)", "unstrained_cell_to_which_the_indices_refer": {"a_ang": 3.184, "b_ang": 3.184, "c_ang": 5.184, "alpha": 90.0, "beta": 90.0, "gamma": 120.0}, "bulk_modulus_at_fixed_shape_and_sites_GPa": 197, "unstrained_gap_eV": 2.37}, "structures_r2SCAN": {"about": "The atoms are those nearest the guest, in Å from it, with z along the fault's normal.", "cell_ang": [[9.551, -5.514, 0.0], [0.0, 11.029, 0.0], [-1.592, -0.919, 25.93]], "at_a_height_of_0.32_ang": ["B 0.000 0.000 0.000", "N 0.000 0.000 1.667", "N -1.363 -0.787 -0.551", "N 0.000 1.575 -0.552", "N 1.364 -0.787 -0.552", "Ga 1.559 0.900 2.516", "Ga 0.000 -1.800 2.516", "Ga -1.559 0.900 2.516", "Ga -1.544 -0.892 -2.536", "Ga 0.000 1.784 -2.536", "Ga 1.545 -0.892 -2.536", "Ga 1.564 2.688 -0.001", "Ga 3.110 0.011 -0.001", "Ga -1.545 -2.698 -0.001", "Ga 1.546 -2.698 -0.001", "Ga -3.110 0.011 -0.001", "Ga -1.564 2.688 -0.001"], "at_the_reference": ["B 0.000 0.000 0.000", "N -1.362 -0.786 -0.554", "N 1.362 -0.786 -0.554", "N 0.000 1.573 -0.554", "N 0.000 0.000 1.670", "Ga -1.559 -0.900 2.512", "Ga 1.559 -0.900 2.512", "Ga 0.000 1.800 2.512", "Ga -1.544 -0.891 -2.538", "Ga 1.544 -0.892 -2.538", "Ga 0.000 1.783 -2.538", "Ga 1.570 2.686 -0.001", "Ga 3.111 0.017 -0.001", "Ga -1.541 -2.702 -0.001", "Ga 1.541 -2.702 -0.001", "Ga -3.111 0.017 -0.001", "Ga -1.570 2.686 -0.001", "N 0.000 0.000 -3.267"]}, "run_times": ["r²SCAN relaxation of the perfect crystal, in the DFT code (4 atoms): 12 s on 8 vCPUs (AMD EPYC).", "r²SCAN relaxation of a fault, with single points of it and of the perfect crystal, in the DFT code (20 atoms): 42 s on 16 vCPUs (AMD EPYC).", "a search of a guest's sites and forms on the learned potential PET-MAD (240 atoms): 133 s on 16 vCPUs (AMD EPYC).", "r²SCAN runs of the wide cell without a guest, in the DFT code, 2 runs (240 atoms): 60 to 125 s each on 16 vCPUs (AMD EPYC, Intel Xeon).", "r²SCAN relaxation and single point of a guest at one site, in the DFT code, 6 runs (240 atoms): 1,076 to 1,400 s each on 16 vCPUs (Intel Xeon).", "HSE06 single points on r²SCAN's structures, in the DFT code (240 atoms): 4,610 s on 32 vCPUs (Intel Xeon).", "PBEsol search for the perfect crystal's volume, in the DFT code (4 atoms): 4 s on 8 vCPUs (AMD EPYC).", "PBEsol single points on r²SCAN's structures, in the DFT code, 3 runs (240 atoms): 233 to 391 s each on 16 vCPUs (Intel Xeon, Intel Xeon 6975P-C, Intel Xeon Platinum 8488C)."]}